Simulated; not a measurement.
{"formula": "Y3InGe", "space_group": "Fmm2", "property": "magnetic ground state among collinear orders", "method": {"name": "r²SCAN", "program": "dft", "known_error": "On metals with no moment on V to Ni or in an f shell in our tests, it told rightly whether a magnet has a net moment or is an antiferromagnet in 4 of 7, gave moments to 7 of 18 that have no magnetic order, and made weak magnets' moments several times too large. Its competing phases and elements may have used any of our builds. Put on one zero, their energies agreed within 0.13 meV per atom in nine of ten, but about one magnetic run in fifty ended in another state."}, "notes": ["The moments are spins alone, and a site's is that within a sphere whose radius is about 0.4 of its atom's shortest bond.", "A label such as Y1 counts that element's sites, in the structure's order.", "The polarisation is averaged over about 0.1 eV."], "caution": "Some of these results are doubtful; see the notes after them.", "structure": {"cell": {"a": 16.544, "b": 16.779, "c": 15.204}, "sites": [["Y", "4a", 0, 0, 0], ["Y", "4a", 0, 0, 0.2158], ["Y", "4a", 0, 0, 0.4933], ["Y", "4a", 0, 0, 0.7118], ["Y", "8c", 0, 0.1699, 0.8536], ["Y", "8d", 0.1723, 0, 0.3529], ["Y", "16e", 0.1127, 0.1823, 0.2117], ["Y", "16e", 0.1143, 0.1834, 0.4862], ["Y", "16e", 0.1792, 0.1168, 0.9867], ["Y", "16e", 0.182, 0.116, 0.7185], ["In", "8b", 0.25, 0.25, 0.3511], ["In", "8c", 0, 0.1716, 0.652], ["In", "8d", 0.1723, 0, 0.1503], ["In", "8d", 0.1743, 0, 0.5534], ["Ge", "8b", 0.25, 0.25, 0.1007], ["Ge", "8c", 0, 0.1217, 0.3511], ["Ge", "8c", 0, 0.1743, 0.0448], ["Ge", "8d", 0.1208, 0, 0.854]], "relaxed_in": "r²SCAN", "starting_structure": "a guess, made by putting other elements into another crystal's structure, and relaxing or resizing it with learned potentials"}, "values": {"magnetic_order": "ferromagnetic", "kind_of_order_is_decided_in_this_method": false, "net_moment_μB_per_formula_unit": 0.28, "magnetisation_T": 0.025, "site_moments_μB": {"Y1": 0.05, "Y2": 0.1, "Y3": 0.09, "Y4": 0.05, "Y5": 0.07, "Y6": 0.13, "Y7": 0.04, "Y10": 0.03}, "spin_polarisation_at_fermi_level_percent": 10, "list_of_orders": [{"order": "parallel spins", "energy_meV_per_magnetic_atom": 0}, {"order": "no moments", "energy_meV_per_magnetic_atom": 3.8}]}, "ground_state": {"method": "r²SCAN", "program": "dft", "energy_above_hull_meV_per_atom": 6}, "notes_on_the_results": {"notes": ["By their coarse meshes of k-points, the list's energies can be several meV off.", "The magnetic order is undecided, since the lowest states are too close to rank with confidence. The values are for one of them. DFT often gives a metal weak moments that the real one lacks, so this one's may not be real.", "No state is clearly lower than this one, of those found from seven collinear starts. The list's distances and energies, per magnetic atom, are from rougher runs with fewer k-points, on the structure relaxed from parallel spins. With the two compared states relaxed and with the full k-points, the best other state lies 1.9 meV per magnetic atom higher. Most of the moment lies outside the spheres of the atoms that count as magnetic, so these energies aren't couplings between those atoms' spins. One rougher run, whose opposed spins are slight within the atomic spheres, ended 0.3 meV per magnetic atom above parallel spins, and isn't counted among the other states. The atoms that count as magnetic here are 1/4 of the Y."]}}